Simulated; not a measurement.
{"property": "local vibrational modes of a defect", "host": "rutile GeO₂", "formula": "GeO2", "defect": "N on a site of O", "symbol": "N_O", "charge": "-1", "space_group_of_the_host": "P4_2/mnm", "series": ["Local modes of an atom on a site of O in rutile GeO₂", "Local modes of N_O in rutile GeO₂, by charge", "Local modes of N_O(-1) across hosts"], "method": "Every value is calculated by DFT, and not measured, in the plane-wave PAW program VASP 6.6.1, and is in the meta-GGA r²SCAN unless it's under another method's name. The cell has 84 sites, on the lattice of r²SCAN in our DFT code, with one mean-value k-point, a cutoff of 500 eV and the PAW files Ge_d, N_GW_new and O_GW_new. Its charge has a uniform background, and its forces no correction for that. Each run began with a rough one in PBEsol, from neutral atoms, whose mismatch in charge can set off a BRMIX warning there. The form and spin that it starts from were the lowest at this charge in HSE06, in a search of many sites, shapes and spins in our DFT code, on an earlier build, in which this charge is stable for some Fermi levels. That leaves out states whose carrier spreads into the host's bands. Such a search misses a lower form in about 4% of cases. r²SCAN relaxed that start, and moved the light atom (N#1) by ±0.02 Å along three axes. The other force constants began as the perfect supercell's in r²SCAN, with guessed springs for new bonds. Those that a local mode needs were then calculated, by further moves along it, until at least 95% of it lay along calculated moves. That analysis is by our own code. To compare methods, the screened hybrid HSE06 and the GGAs PBEsol and RPBE were each set to relax the defect in that cell, and to move it there along the highest of those modes, up to three (only the highest of a degenerate set), allowing for a small change in their shape. All keep that one lattice. Each method's own would change its values. There is no dispersion term, spin–orbit coupling, temperature or zero-point expansion of the lattice.", "lab_check": "For modes of heavier atoms, r²SCAN passed a check against 45 measured lines in semiconductors, with none in an oxide. It found no mode for one. Its harmonic values of the rest were 2.0% off on average and 9% at worst, and its changes between defects in one host were 8% off, with the right sign in 269 of the 270 that were over 3%. HSE06 was about 2% off, and PBEsol and RPBE 3 to 4% too low. Over both H and heavier atoms, 45 isotope shifts were 4.6% off. Most of the measured lines were read in abstracts, reviews and tables, and no mode in a gap of the host's bands was among them.", "known_error": "In 95 defects in oxides, nitrides and other crystals with wide gaps, a cell of about twice this size changed local modes by 0.5% on average and 2.6% at most, but for one that relaxed otherwise. A 2×2×2 k-mesh changed those of about 120 defects by 0.2% on average and 3% at most. Harder PAW files at 950 eV changed 115 defects' modes by 0.5% on average and 7% at most. Moving every atom changed three defects' by at most 0.2%. A mode near a band's edge can count as local in one cell and not in another, and one can be missed if it's weakly localised, above all in a gap, or if it lies mostly on a displaced neighbour. Under 1,000 cm⁻¹ HSE06's values, which come from its forces, are now and then rough. ", "definitions": "A local mode here lies outside the perfect crystal's phonon bands (over 1% above their top, or in a gap and 2.5% clear of them), and has at least 30% of its kinetic energy on the light atoms and their neighbours. The defect's other atoms may have modes of their own, which are given apart, and only where they were calculated and lie over 2% above the bands. The point group is that of the atoms within about 3 Å of the defect, to 0.05 Å. Modes that it makes degenerate are given as one, at their mean, since the cell's shape and its k-points can split them, and can lower the point group too. Wavenumbers are harmonic unless they're called anharmonic, and are for each element's commonest isotope. Whether a mode shows in infrared absorption or Raman scattering isn't calculated. A light atom's force constants and own wavenumbers are with every other atom held, along its three principal axes, and aren't lines of a spectrum. Its quartiles are those of the wavenumbers among which its kinetic energy along that axis is shared once all atoms move. Inside the host's bands these are rough, since they rest mostly on the perfect crystal's force constants, and are no sharp lines. A small v is a vacancy.", "notes": ["The perfect host's force constants were calculated with the PAW file Ge_d_GW in place of Ge_d."], "structure_in_r²SCAN": {"shape": "One N lies on a 3-fold site of O, with 3 Ge at 1.82 Å.", "point_group": "C2v", "atoms_Å": {"N#1": "0.000 0.000 0.000", "Ge#2": "-0.812 0.827 -1.398", "Ge#3": "-0.813 0.826 1.399", "Ge#4": "1.295 -1.278 0.001", "O#5": "-1.727 1.754 0.001"}, "largest_force_left_eV/Å": 0.002}, "electrons_in_r²SCAN": {"net_spin_μB": 0, "least_gap_within_one_spin_at_the_k_point_eV": 2.5, "energies_of_other_net_spins_above_it_unrelaxed_eV": {"2 μB": 2.89}}, "top_of_the_host's_phonon_bands_in_r²SCAN": "864 cm⁻¹, from the force constants of a perfect cell of 144 sites. Those lack the long-range field of the longest longitudinal optical waves, which may lie higher, or in a gap. Without that field a gap among the optical bands can also close, and a mode in it then isn't listed.", "local_modes": [{"r²SCAN_wavenumber_cm⁻¹": 1000, "degeneracy": 1, "lies": "16% above the host's phonon bands", "shares_of_its_kinetic_energy": {"N#1": 0.84, "O#5": 0.08, "Ge#4": 0.02}, "moves_for_a_longest_of_1": {"N#1": "-0.71 0.71 0.00", "Ge#4": "0.05 -0.05 0.00", "O#5": "0.20 -0.20 0.00"}, "changes_of_bonds_with_those_moves": {"N#1–Ge#2": -0.68, "N#1–Ge#3": -0.68, "N#1–Ge#4": 1.07}, "direction_of_N#1's_move": "90° from the c axis", "isotopes_in_r²SCAN": [{"change": "¹⁵N in place of ¹⁴N at N#1", "wavenumber_cm⁻¹": 972, "shift_cm⁻¹": -28.0}, {"change": "¹⁸O in place of ¹⁶O at O#5", "wavenumber_cm⁻¹": 996, "shift_cm⁻¹": -3.9}], "by_method_cm⁻¹": {"r²SCAN": 1000, "HSE06": 1004, "PBEsol": 979, "RPBE": 994}, "methods'_range_as_%_of_their_mean": 2.5}], "light_atoms_in_r²SCAN": [{"atom": "N#1", "neighbours_Å": {"Ge#2": 1.816, "Ge#3": 1.817, "Ge#4": 1.819}, "principal_axes": [{"axis": "0.71 -0.71 0.00", "force_constant_eV/Å²": 46.0, "own_wavenumber_cm⁻¹": 945, "quartiles_cm⁻¹": [1000, 1000, 1000]}, {"axis": "-0.01 0.00 1.00", "force_constant_eV/Å²": 32.2, "own_wavenumber_cm⁻¹": 791, "quartiles_cm⁻¹": [790, 850, 860]}, {"axis": "0.71 0.71 0.00", "force_constant_eV/Å²": 7.32, "own_wavenumber_cm⁻¹": 377, "quartiles_cm⁻¹": [310, 330, 410]}]}], "bonds_by_method_Å": {"mean from N#1 to Ge#2, Ge#3 and Ge#4": {"r²SCAN": 1.817, "HSE06": 1.815, "PBEsol": 1.817, "RPBE": 1.816}}, "host_crystal": {"primitive_cell_Å": ["0.0000 0.0000 2.8701", "4.4116 0.0000 0.0000", "0.0000 4.4116 0.0000"], "supercell_matrices": {"84 sites": [[3, -1, 0], [0, -2, -1], [-1, 1, -2]]}}, "run_times": ["r²SCAN relaxation, force constants and local modes, in VASP, in the small cell (84 atoms): 2,935 s on 16 vCPUs (AMD EPYC).", "HSE06 relaxation and displacements, in VASP, in the small cell (84 atoms): 2,146 s on 32 vCPUs (Intel Xeon).", "PBEsol relaxation and displacements, in VASP, in the small cell (84 atoms): 503 s on 16 vCPUs (AMD EPYC).", "RPBE relaxation and displacements, in VASP, in the small cell (84 atoms): 277 s on 16 vCPUs (AMD EPYC).", "r²SCAN single point at another spin, in VASP, in the small cell (84 atoms): 211 s on 16 vCPUs (AMD EPYC)."]}